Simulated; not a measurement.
{"title": "Diffusion of F through TaC, as an interstitial", "series": ["F in conducting carbides, between the sites", "Light impurities in TaC, between the sites"], "method": "Plane-wave PAW DFT in VASP 6.6.1, in a neutral periodic cell of the ideal crystal, of fixed size, with no spin–orbit coupling. The supercells have no spin, though PBEsol tested the guest's main structures for a moment. The learned potentials PET-OMat-S 1.0 and PET-MAD-S 1.6 proposed structures and shaped the optimiser's steps, and give none of the values. r²SCAN relaxed them with quicker settings: a coarse 2×2×2 k-mesh, a smearing of 0.2 eV, a cutoff of 400 eV, and softer PAW datasets, some with fewer semicore shells. Those also gave the guest's force constants, by central differences with the host held still. Its final energies are single points at 500 eV, with the recommended or harder datasets, on a 5×5×5 mesh in the coarse mesh's density (Harris's energy), extrapolated from a smearing of 0.1 eV to none. For those each structure was given any symmetry that it had within 0.1 Å, and stretched to those datasets' lattice, which was relaxed at 800 eV. r²SCAN+rVV10, PBEsol and RPBE gave single points at those structures on the coarse mesh, stretched to each one's own lattice (for r²SCAN+rVV10 only to first order, by the pressure), and take r²SCAN's correction for the mesh and its force constants. Each relaxed its own gases and elements.", "search": "Between them the potentials found 20 forms and tried 140 paths. r²SCAN's runs on those that could matter numbered 20 for single points, 3 for relaxations and 4 for searches for saddles. Each new saddle that converged was followed down to its ends. Twenty random cases were searched again, harder and from another seed but with the same potentials. They gave no path that was over 0.02 eV (1%) lower. The guest may push out a host atom that stays near, but the crystal has no other defect. In a real film, grain boundaries are often much faster than the lattice.", "definitions": "A migration barrier is the highest saddle of the lowest path found on which the guest can travel without end in those directions, over its lowest form. Directions are on the conventional cell's three axes. The diffusivity is a lone interstitial's, from harmonic transition-state theory for each hop found, summed over the crystal's network of them. It counts only the guest's own vibrations, and leaves out the host's, tunnelling, recrossing, expansion, melting and changes of phase. The theory fails where a barrier is under a few kT, and an error of 0.1 eV is 0.75 decades at 400 °C. The activation energy and D₀ are those of the tangent to ln D against 1/kT. The permeability is the interstitials' steady flux times a film's thickness, with 1 bar of each named gas on one side and no guest on the other. It assumes a dilute solution, surfaces in equilibrium with the gases, and that no compound of the guest forms, so under a reactive gas it's only a coefficient, to be scaled down to the guest's real activity. A relaxation volume is the defect's swelling of the crystal at a fixed shape: the rise in the cell's pressure times its volume, over the bulk modulus for an even scaling of the perfect crystal. A free crystal's can differ much where the crystal is anisotropic or its atoms shift under pressure, and a small one even in sign. The strain energy is roughly what the even swelling would release, and hasn't been taken off.", "known_errors": "We found no sound measurement for this sort of guest and host, so these values are unchecked. In tests, a still finer mesh moved barriers by up to 0.04 eV (3%) in eight cases, harder datasets at 600 eV by up to 0.01 eV (1%) in six, and a self-consistent density by as much in five. The fine mesh's own correction can be 0.2 eV (about 10%), so the path that the coarse one chose may not be quite the lowest. The cell's size wasn't tested. Relaxation volumes come from the coarse mesh, and were up to 12% off for five interstitials, and probably about 20% for copper's vacancy, though one doubtful test gave 50%. A hop that seemed to lie well under the highest had only one single point, which can miss its top.", "host": {"name": "TaC", "structure": "rock salt", "space_group": "Fm-3m (225)", "r²SCAN lattice constants, Å": [4.467, 4.467, 4.467], "r²SCAN bulk modulus, under a uniform stretch with no relaxation, GPa": 339, "supercell": "128 sites, about 13 Å or more from their images", "formation energy, eV per atom": {"r²SCAN": -0.72, "r²SCAN+rVV10": -0.72, "PBEsol": -0.67, "RPBE": -0.64}, "r²SCAN mean Bader charges, e": {"Ta": 1.94, "C": -1.94}}, "traps": "In r²SCAN, the C vacancy binds this guest by 4.80 eV. In r²SCAN, the Ta vacancy binds this guest by 2.82 eV. That vacancy isn't a plain one: with the guest a host atom leaves its site. With vacancies in equilibrium, r²SCAN has at most about 10^-31 of the guests as interstitials at 400 °C. So a measured diffusivity would be that much lower, unless the guest moves faster with vacancies, which wasn't calculated. Such traps lower the effective diffusivity, but not the steady permeation by interstitials.", "values": {"migration barrier in all three dimensions, eV": {"static": {"r²SCAN": 1.22, "r²SCAN+rVV10": 1.18, "PBEsol": 1.3, "RPBE": 1.22}, "with zero-point energies": {"r²SCAN": 1.23, "r²SCAN+rVV10": 1.2, "PBEsol": 1.31, "RPBE": 1.23}}, "agreement": "r²SCAN, r²SCAN+rVV10, PBEsol and RPBE put the lowest static barrier from 1.18 to 1.30 eV, a spread of 10% of r²SCAN's value.", "diffusivity": {"log₁₀ D, with D in m²/s": {"100 °C": {"r²SCAN": -24.6, "r²SCAN+rVV10": -24.2, "PBEsol": -25.8, "RPBE": -24.6}, "400 °C": {"r²SCAN": -17.2, "r²SCAN+rVV10": -17.0, "PBEsol": -17.9, "RPBE": -17.2}, "800 °C": {"r²SCAN": -13.8, "r²SCAN+rVV10": -13.7, "PBEsol": -14.2, "RPBE": -13.8}}, "activation energy at 400 °C, eV": {"r²SCAN": 1.22, "r²SCAN+rVV10": 1.19, "PBEsol": 1.31, "RPBE": 1.22}, "log₁₀ D₀ at 400 °C, with D₀ in m²/s": {"r²SCAN": -8.1, "r²SCAN+rVV10": -8.1, "PBEsol": -8.1, "RPBE": -8.1}}, "log₁₀ of the permeability, in atoms m⁻¹ s⁻¹": {"under F₂": {"100 °C": {"r²SCAN": -33.8, "r²SCAN+rVV10": -33.3, "PBEsol": -39.2, "RPBE": -40.5}, "400 °C": {"r²SCAN": -10.8, "r²SCAN+rVV10": -10.5, "PBEsol": -13.8, "RPBE": -14.6}, "800 °C": {"r²SCAN": -0.1, "r²SCAN+rVV10": 0.1, "PBEsol": -2.0, "RPBE": -2.5}}, "under HF and H₂": {"100 °C": {"r²SCAN": -71.2, "r²SCAN+rVV10": -70.7, "PBEsol": -76.3, "RPBE": -76.3}, "400 °C": {"r²SCAN": -31.7, "r²SCAN+rVV10": -31.4, "PBEsol": -34.5, "RPBE": -34.5}, "800 °C": {"r²SCAN": -13.3, "r²SCAN+rVV10": -13.1, "PBEsol": -15.1, "RPBE": -15.1}}}}, "the lowest form, in r²SCAN": {"form": "The guest is on a site of C, 0.49 Å from its centre. An atom of C (2.4 Å from the guest) lies off the sites, or shares one.", "guest's nearest atoms' distances, Å": {"Ta": [2.21, 2.21, 2.25, 2.62, 2.79, 2.79], "C": [2.44, 2.74, 2.79, 2.79]}, "guest's Bader charge, e": -0.88, "guest's Bader volume, Å³": 9.2, "quanta of the guest's vibrations, meV": [33, 37, 45], "relaxation volume, Å³": 12.7, "strain energy of the fixed cell, eV": 0.12, "atoms around the guest (x y z from it, Å)": "Ta -0.31 0.25 2.17; Ta 2.17 0.25 -0.31; Ta -0.31 -2.21 -0.31; C -1.57 0.99 -1.57; Ta -0.43 2.55 -0.43; C 1.93 0.23 1.93; C 1.93 -1.99 -0.29; C -0.29 -1.99 1.93; Ta -2.78 0.16 -0.14; Ta -0.14 0.16 -2.78; C -0.31 2.44 1.89; C 1.89 2.44 -0.31; C -0.29 -1.98 -2.53; C -2.53 -1.98 -0.29; C 1.98 0.22 -2.55; C -2.55 0.22 1.98; Ta 1.91 -1.96 1.91"}, "the highest saddle for travel in all three dimensions, in r²SCAN": {"on a hop in which": "an atom of C moves 1.62 Å and the guest moves 1.39 Å", "form": "The guest lies 0.98 Å from the nearest site, which is one of C. Site with no atom of its own within 0.7 Å: C (1.0 Å from the guest). An atom of C (1.9 Å from the guest) lies off the sites, or shares one.", "guest's nearest atoms' distances, Å": {"C": [1.88], "Ta": [2.09, 2.09, 2.09]}, "guest's Bader charge, e": -0.8, "guest's Bader volume, Å³": 7.6, "quanta of the guest's vibrations, meV": [45, 57, 57], "relaxation volume, Å³": 13.5, "strain energy of the fixed cell, eV": 0.14, "atoms around the guest (x y z from it, Å)": "C 1.08 -1.08 1.08; Ta -1.92 -0.60 0.60; Ta 0.60 -0.60 -1.92; Ta 0.60 1.92 0.60; C -1.70 -0.57 -1.70; C -1.70 1.70 0.57; C 0.57 1.70 -1.70; Ta -1.67 1.67 -1.67; Ta 0.54 -2.96 0.54; Ta 0.54 -0.54 2.96; Ta 2.96 -0.54 0.54; C 0.56 1.67 2.80; C 0.56 -2.80 -1.67; C 2.80 1.67 0.56; C 2.80 -0.56 -1.67; C -1.67 -2.80 0.56; C -1.67 -0.56 2.80"}, "path": {"about": "These hops can be repeated without end, with any steps between forms that differ by under 0.35 Å, which are taken to have no barrier and aren't listed. Energies here are r²SCAN's with the quicker settings, which can be 0.1 eV or more off, over form A, which is the lowest. A form with no energy wasn't fully relaxed in DFT, and its shape may be a learned potential's.", "forms": {"A": {"energy, eV": 0.0, "form": "The guest is on a site of C, 0.49 Å from its centre. An atom of C (2.4 Å from the guest) lies off the sites, or shares one.", "guest's nearest atoms' distances, Å": {"Ta": [2.21, 2.21, 2.25, 2.62, 2.79, 2.79], "C": [2.44, 2.74, 2.79, 2.79]}}, "B": {"energy, eV": null, "form": "The guest is on a site of C, 0.55 Å from its centre. An atom of C (2.4 Å from the guest) lies off the sites, or shares one.", "guest's nearest atoms' distances, Å": {"Ta": [2.2, 2.2, 2.2, 2.76, 2.77, 2.77], "C": [2.36, 2.72, 2.72, 2.72]}}, "C": {"energy, eV": null, "form": "The guest lies 1.93 Å from the nearest site, which is one of C.", "guest's nearest atoms' distances, Å": {"Ta": [2.12, 2.12, 2.12, 2.12], "C": [2.13, 2.13, 2.14, 2.14]}}}, "hops": [{"from": "A", "to": "B", "top, eV": null, "note": "No saddle was shown to join these forms. The path is a learned potential's or a straight one, which DFT checked only by single points."}, {"from": "B", "to": "C", "in which": "an atom of C moves 1.62 Å and the guest moves 1.39 Å", "top, eV": 1.29}, {"from": "C", "to": "B", "in which": "an atom of C moves 1.62 Å and the guest moves 1.39 Å", "top, eV": 1.29}, {"from": "B", "to": "A", "top, eV": null, "note": "No saddle was shown to join these forms. The path is a learned potential's or a straight one, which DFT checked only by single points."}, {"from": "A", "to": "A", "top, eV": null, "note": "No saddle was shown to join these forms. The path is a learned potential's or a straight one, which DFT checked only by single points."}]}, "notes_on_the_results": {"doubts": ["At a limiting saddle it's mostly the host's atoms that move, so its prefactor assumes a quantum of 20 meV for them."]}, "run_times": ["a perfect crystal, relaxed in r²SCAN in VASP, 4 runs (1 to 2 atoms): 60 to 200 s each on 32 vCPUs (AMD EPYC).", "a perfect crystal, relaxed in PBEsol in VASP, 3 runs (1 to 2 atoms): 45 to 65 s each on 32 vCPUs (AMD EPYC, Intel Xeon).", "a perfect crystal, relaxed in RPBE in VASP, 3 runs (1 to 2 atoms): 35 to 79 s each on 32 vCPUs (AMD EPYC, Intel Xeon).", "a perfect crystal, relaxed in r²SCAN+rVV10 in VASP, 3 runs (1 to 2 atoms): 43 to 73 s each on 32 vCPUs (AMD EPYC).", "a reference gas, relaxed in r²SCAN in VASP, with its vibrations, 3 runs (2 atoms): 197 to 355 s each on 16 vCPUs (AMD EPYC, Intel Xeon).", "a reference gas, relaxed in PBEsol in VASP, with its vibrations, 3 runs (2 atoms): 142 to 195 s each on 16 vCPUs (AMD EPYC, Intel Xeon).", "a reference gas, relaxed in RPBE in VASP, with its vibrations, 3 runs (2 atoms): 90 to 153 s each on 16 vCPUs (AMD EPYC).", "a reference gas, relaxed in r²SCAN+rVV10 in VASP, with its vibrations, 3 runs (2 atoms): 550 to 829 s each on 16 vCPUs (AMD EPYC).", "single points in r²SCAN and r²SCAN+rVV10 in VASP, with Bader charges by critic2, and r²SCAN's levels on the fine mesh, 3 runs (128 to 129 atoms): 4,129 to 9,096 s each on 32 vCPUs (AMD EPYC, Intel Xeon).", "a PBEsol single point in VASP, on the coarse mesh, 3 runs (128 to 129 atoms): 830 to 957 s each on 16 vCPUs (AMD EPYC).", "a RPBE single point in VASP, on the coarse mesh, 3 runs (128 to 129 atoms): 974 to 1,470 s each on 16 vCPUs (AMD EPYC, Intel Xeon).", "a search for forms and paths with the learned potential PET-OMat-S 1.0, which only proposes structures (129 atoms): 1,915 s on 8 vCPUs (AMD EPYC).", "a search for forms and paths with the learned potential PET-MAD-S 1.6, which only proposes structures (129 atoms): 3,572 s on 8 vCPUs (AMD EPYC).", "the choice of the next runs, with any further paths from the learned potential PET-OMat-S 1.0, 7 runs: 2 to 28 s each on 4 vCPUs (AMD EPYC, Intel Xeon).", "a r²SCAN single point in VASP, to screen a proposed structure, 20 runs (129 atoms): 538 to 1,223 s each on 16 vCPUs (AMD EPYC, Intel Xeon).", "a r²SCAN relaxation in VASP, with the guest's force constants, 3 runs (129 atoms): 1,490 to 2,448 s each on 32 vCPUs (AMD EPYC, Intel Xeon).", "a r²SCAN search for a saddle in VASP, with the guest's force constants and a descent to its ends, 3 runs (129 atoms): 3,367 to 6,258 s each on 32 vCPUs (AMD EPYC).", "a r²SCAN search for a saddle in VASP, from an elastic band, with the guest's force constants and a descent to its ends (129 atoms): 8,450 s on 32 vCPUs (AMD EPYC).", "PBEsol single points in VASP, with and without spin, 2 runs (129 atoms): 1,156 to 2,113 s each on 16 vCPUs (AMD EPYC)."]}